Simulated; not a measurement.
{"title": "Cl dissolved in TiN, between its sites and at its vacancies", "series": ["Cl in conducting nitrides, at vacancies", "Cl in conducting nitrides, between the sites", "Light impurities in TiN, at N vacancies", "Light impurities in TiN, at Ti vacancies", "Light impurities in TiN, between the sites"], "method": "Plane-wave PAW DFT in VASP 6.6.1, in a neutral periodic cell of the ideal crystal, of fixed size, with no spin–orbit coupling. The supercells have no spin, though PBEsol tested the guest's main structures for a moment. The learned potentials PET-OMat-S 1.0 and PET-MAD-S 1.6 proposed structures and shaped the optimiser's steps, and give none of the values. r²SCAN relaxed them with quicker settings: a coarse 2×2×2 k-mesh, a smearing of 0.2 eV, a cutoff of 400 eV, and softer PAW datasets, some with fewer semicore shells. Those also gave the guest's force constants, by central differences with the host held still. Its final energies are single points at 500 eV, with the recommended or harder datasets, on a 5×5×5 mesh in the coarse mesh's density (Harris's energy), extrapolated from a smearing of 0.1 eV to none. For those each structure was given any symmetry that it had within 0.1 Å, and stretched to those datasets' lattice, which was relaxed at 800 eV. r²SCAN+rVV10, PBEsol and RPBE gave single points at those structures on the coarse mesh, stretched to each one's own lattice (for r²SCAN+rVV10 only to first order, by the pressure), and take r²SCAN's correction for the mesh and its force constants. Each relaxed its own gases and elements.", "search": "Each potential relaxed the guest from starts all over the crystal and within 2.8 Å of each vacancy, and shook the lowest forms. Forms with a neighbour of another element in the vacancy, and the guest at that neighbour's site, were also sought. r²SCAN screened the unlike low ones by single points, and relaxed the likeliest. A lower form can be missed, and the guest meets no other defect or guest. Twenty random cases were searched again, harder and from another seed but with the same potentials. They gave no lower interstitial, and one trap that was 0.04 eV lower. ", "definitions": "A solution energy is that of putting one guest atom in the crystal, in the lowest form found, and is positive where that costs energy. It's static unless it has the zero-point energies, of the guest and the gas alone. At a vacancy the guest may take the empty site or lie beside it, and the removed atom joins its own pure element (N₂ gas; hexagonal close-packed Ti), so those energies are lower in a crystal that is poor in that element, and the sites are not for one equilibrium. A binding energy is that gained when an interstitial guest meets a vacancy that is already there. A solubility is the guests per host atom in equilibrium with 1 bar of each named gas, for an ideal gas and guests that don't meet. Above about −2 it only says how far the guest's activity must fall for the solution to be dilute, and any compound that the guest forms with the host would cap it. Values at a temperature count the guest's own harmonic vibrations and its equivalent places, but not the host's vibrations, expansion, melting or changes of phase, which can be worth a decade or two. A relaxation volume is the defect's swelling of the crystal at a fixed shape: the rise in the cell's pressure times its volume, over the bulk modulus for an even scaling of the perfect crystal. A free crystal's can differ much where the crystal is anisotropic or its atoms shift under pressure, and a small one even in sign. The strain energy is roughly what the even swelling would release, and hasn't been taken off.", "known_errors": "We found no sound measurement for this sort of guest and host, so these values are unchecked. In tests, a still finer mesh moved solution and binding energies by up to 0.07 eV (6%) in eight cases, harder datasets at 600 eV by up to 0.04 eV (1%) in six, and a self-consistent density moved five solution energies by up to 0.03 eV (1%). Seventeen metals' vacancies were within 3% of a second program's. The fine mesh's own correction can be 0.6 eV (20 to 60%), so the other methods, which borrow it, aren't wholly independent. The cell's size wasn't tested. Relaxation volumes come from the coarse mesh, and were up to 12% off for five interstitials, and probably about 20% for copper's vacancy, though one doubtful test gave 50%.", "doubts": ["Some of these results are doubtful; see the notes after them."], "host": {"name": "TiN", "structure": "rock salt", "space_group": "Fm-3m (225)", "r²SCAN lattice constants, Å": [4.239, 4.239, 4.239], "r²SCAN bulk modulus, under a uniform stretch with no relaxation, GPa": 293, "supercell": "128 sites, about 12 Å or more from their images", "formation energy, eV per atom": {"r²SCAN": -1.93, "r²SCAN+rVV10": -2.02, "PBEsol": -1.93, "RPBE": -1.51}, "r²SCAN mean Bader charges, e": {"Ti": 1.81, "N": -1.81}}, "forms": {"as an interstitial": {"solution energy, eV": {"from Cl₂ gas": {"static": {"r²SCAN": 8.44, "r²SCAN+rVV10": 8.39, "PBEsol": 8.19, "RPBE": 8.2}, "with zero-point energies": {"r²SCAN": 8.49, "r²SCAN+rVV10": 8.44, "PBEsol": 8.24, "RPBE": 8.25}}, "from HCl, leaving H₂": {"static": {"r²SCAN": 9.41, "r²SCAN+rVV10": 9.36, "PBEsol": 9.13, "RPBE": 9.11}, "with zero-point energies": {"r²SCAN": 9.43, "r²SCAN+rVV10": 9.37, "PBEsol": 9.14, "RPBE": 9.13}}}, "agreement": "r²SCAN, r²SCAN+rVV10, PBEsol and RPBE put the static solution energy from Cl₂ gas from 8.19 to 8.44 eV, a spread of 3% of r²SCAN's value.", "log₁₀ of the solubility in this form": {"under Cl₂": {"100 °C": {"r²SCAN": -118.7, "r²SCAN+rVV10": -118.0, "PBEsol": -115.3, "RPBE": -115.5}, "400 °C": {"r²SCAN": -67.6, "r²SCAN+rVV10": -67.2, "PBEsol": -65.8, "RPBE": -65.8}, "800 °C": {"r²SCAN": -43.8, "r²SCAN+rVV10": -43.6, "PBEsol": -42.7, "RPBE": -42.7}}, "under HCl and H₂": {"100 °C": {"r²SCAN": -132.0, "r²SCAN+rVV10": -131.2, "PBEsol": -128.1, "RPBE": -127.9}, "400 °C": {"r²SCAN": -75.2, "r²SCAN+rVV10": -74.7, "PBEsol": -73.0, "RPBE": -72.9}, "800 °C": {"r²SCAN": -48.7, "r²SCAN+rVV10": -48.4, "PBEsol": -47.4, "RPBE": -47.3}}}, "r²SCAN's lowest form": {"form": "The guest is on a site of N, 0.1 Å from its centre. Site with no atom of its own within 0.7 Å: N (3.1 Å from the guest). An atom of N (2.4 Å from the guest) lies off the sites, or shares one. An atom of N (3.7 Å from the guest) lies off the sites, or shares one.", "guest's nearest atoms' distances, Å": {"Ti": [2.32, 2.32, 2.37, 2.37, 2.45, 2.45], "N": [2.35, 2.91, 2.95, 2.95, 2.95, 2.95]}, "guest's Bader charge, e": -0.82, "guest's Bader volume, Å³": 14.7, "quanta of the guest's vibrations, meV": [41, 44, 49], "relaxation volume, Å³": 23.0, "strain energy of the fixed cell, eV": 0.4, "atoms around the guest (x y z from it, Å)": "Ti 0.00 -2.32 -0.05; Ti 0.00 0.05 2.32; N 0.00 1.67 -1.67; Ti -2.36 0.08 -0.08; Ti 2.36 0.08 -0.08; Ti 0.00 -0.14 -2.45; Ti 0.00 2.45 0.14; N 0.00 -2.06 2.06; N 2.12 0.07 2.06; N 2.12 -2.06 -0.07; N -2.12 -2.06 -0.07; N -2.12 0.07 2.06; N 0.00 2.19 2.11; N 0.00 -2.11 -2.19; N -2.13 0.04 -2.20; N -2.13 2.20 -0.04; N 2.13 2.20 -0.04; N 2.13 0.04 -2.20"}, "other low forms": [{"static energy over that form, eV": {"r²SCAN": 0.1, "r²SCAN+rVV10": 0.11, "PBEsol": 0.15, "RPBE": 0.11}, "in r²SCAN": {"form": "The guest is on a site of N, 0.13 Å from its centre. Site with no atom of its own within 0.7 Å: N (2.9 Å from the guest). An atom of N (2.9 Å from the guest) lies off the sites, or shares one. An atom of N (2.9 Å from the guest) lies off the sites, or shares one.", "guest's nearest atoms' distances, Å": {"Ti": [2.37, 2.37, 2.37, 2.37, 2.44, 2.44], "N": [2.92, 2.92, 2.95, 2.95, 2.95, 2.95, 3.06, 3.06, 3.06, 3.06]}, "guest's Bader charge, e": -0.87, "guest's Bader volume, Å³": 15.5, "quanta of the guest's vibrations, meV": [38, 43, 45], "relaxation volume, Å³": 23.7, "strain energy of the fixed cell, eV": 0.42, "atoms around the guest (x y z from it, Å)": "Ti -2.36 -0.09 -0.09; Ti 2.36 -0.09 -0.09; Ti 0.00 -0.37 2.35; Ti 0.00 2.35 -0.37; Ti 0.00 -2.44 -0.12; Ti 0.00 -0.12 -2.44; N 0.00 1.54 2.48; N 0.00 2.48 1.54; N -2.13 -0.14 2.04; N 2.13 -0.14 2.04; N -2.13 2.04 -0.14; N 2.13 2.04 -0.14; N -2.12 -2.21 -0.09; N 2.12 -2.21 -0.09; N -2.12 -0.09 -2.21; N 2.12 -0.09 -2.21; N 0.00 -2.34 2.03; N 0.00 2.03 -2.34; N 0.00 -2.21 -2.21"}}]}, "at the N vacancy": {"lone vacancy's formation energy, eV": {"r²SCAN": 3.05, "r²SCAN+rVV10": 3.25, "PBEsol": 2.83, "RPBE": 2.11}, "solution energy, with the making of the vacancy, eV": {"from Cl₂ gas": {"static": {"r²SCAN": 4.47, "r²SCAN+rVV10": 4.49, "PBEsol": 4.31, "RPBE": 4.06}, "with zero-point energies": {"r²SCAN": 4.52, "r²SCAN+rVV10": 4.54, "PBEsol": 4.35, "RPBE": 4.11}}, "from HCl, leaving H₂": {"static": {"r²SCAN": 5.45, "r²SCAN+rVV10": 5.46, "PBEsol": 5.24, "RPBE": 4.97}, "with zero-point energies": {"r²SCAN": 5.47, "r²SCAN+rVV10": 5.48, "PBEsol": 5.26, "RPBE": 4.99}}}, "binding energy, eV": {"static": {"r²SCAN": 7.02, "r²SCAN+rVV10": 7.15, "PBEsol": 6.71, "RPBE": 6.25}, "with zero-point energies": {"r²SCAN": 7.02, "r²SCAN+rVV10": 7.15, "PBEsol": 6.71, "RPBE": 6.25}}, "agreement": "r²SCAN, r²SCAN+rVV10, PBEsol and RPBE put the static binding energy from 6.25 to 7.15 eV, a spread of 13% of r²SCAN's value.", "log₁₀ of the vacancies per host atom that would trap half of the guests": {"100 °C": {"r²SCAN": -94.0, "r²SCAN+rVV10": -95.7, "PBEsol": -89.9, "RPBE": -83.7}, "400 °C": {"r²SCAN": -51.7, "r²SCAN+rVV10": -52.7, "PBEsol": -49.5, "RPBE": -46.0}, "800 °C": {"r²SCAN": -32.1, "r²SCAN+rVV10": -32.7, "PBEsol": -30.7, "RPBE": -28.5}}, "in r²SCAN": {"form": "The guest is on a site of N, 0.0 Å from its centre.", "guest's nearest atoms' distances, Å": {"Ti": [2.37, 2.37, 2.37, 2.37, 2.37, 2.37], "N": [3.0, 3.0, 3.0, 3.0, 3.0, 3.0, 3.0, 3.0, 3.0, 3.0, 3.0, 3.0]}, "guest's Bader charge, e": -0.87, "guest's Bader volume, Å³": 15.2, "quanta of the guest's vibrations, meV": [44, 44, 44], "relaxation volume, Å³": 12.8, "strain energy of the fixed cell, eV": 0.12, "atoms around the guest (x y z from it, Å)": "Ti -2.37 0.00 0.00; Ti 0.00 -2.37 0.00; Ti 0.00 0.00 2.37; Ti 0.00 0.00 -2.37; Ti 0.00 2.37 0.00; Ti 2.37 0.00 0.00; N 0.00 2.12 2.12; N 0.00 -2.12 -2.12; N 2.12 0.00 2.12; N 2.12 -2.12 0.00; N -2.12 0.00 -2.12; N -2.12 2.12 0.00; N 2.12 2.12 0.00; N 2.12 0.00 -2.12; N 0.00 2.12 -2.12; N -2.12 -2.12 0.00; N -2.12 0.00 2.12; N 0.00 -2.12 2.12"}}, "at the Ti vacancy": {"lone vacancy's formation energy, eV": {"r²SCAN": 3.05, "r²SCAN+rVV10": 3.24, "PBEsol": 3.66, "RPBE": 2.8}, "solution energy, with the making of the vacancy, eV": {"from Cl₂ gas": {"static": {"r²SCAN": 8.84, "r²SCAN+rVV10": 8.8, "PBEsol": 9.18, "RPBE": 8.79}, "with zero-point energies": {"r²SCAN": 8.89, "r²SCAN+rVV10": 8.85, "PBEsol": 9.22, "RPBE": 8.84}}, "from HCl, leaving H₂": {"static": {"r²SCAN": 9.81, "r²SCAN+rVV10": 9.77, "PBEsol": 10.11, "RPBE": 9.7}, "with zero-point energies": {"r²SCAN": 9.83, "r²SCAN+rVV10": 9.78, "PBEsol": 10.13, "RPBE": 9.72}}}, "binding energy, eV": {"static": {"r²SCAN": 2.65, "r²SCAN+rVV10": 2.83, "PBEsol": 2.68, "RPBE": 2.21}, "with zero-point energies": {"r²SCAN": 2.66, "r²SCAN+rVV10": 2.83, "PBEsol": 2.68, "RPBE": 2.22}}, "agreement": "r²SCAN, r²SCAN+rVV10, PBEsol and RPBE put the static binding energy from 2.21 to 2.83 eV, a spread of 23% of r²SCAN's value.", "log₁₀ of the vacancies per host atom that would trap half of the guests": {"100 °C": {"r²SCAN": -35.9, "r²SCAN+rVV10": -38.3, "PBEsol": -36.2, "RPBE": -29.9}, "400 °C": {"r²SCAN": -19.8, "r²SCAN+rVV10": -21.2, "PBEsol": -20.1, "RPBE": -16.6}, "800 °C": {"r²SCAN": -12.4, "r²SCAN+rVV10": -13.2, "PBEsol": -12.5, "RPBE": -10.3}}, "in r²SCAN": {"form": "The guest is on a site of Ti, 0.53 Å from its centre.", "guest's nearest atoms' distances, Å": {"N": [2.16, 2.43, 2.43, 2.43, 2.43, 2.75], "Ti": [2.44, 2.44, 2.44, 2.44]}, "guest's Bader charge, e": -0.53, "guest's Bader volume, Å³": 13.8, "quanta of the guest's vibrations, meV": [38, 38, 51], "relaxation volume, Å³": 10.2, "strain energy of the fixed cell, eV": 0.08, "atoms around the guest (x y z from it, Å)": "N 0.00 -2.16 0.00; N 2.35 0.61 0.00; N 0.00 0.61 -2.35; N 0.00 0.61 2.35; N -2.35 0.61 0.00; Ti 0.00 -1.45 -1.97; Ti 1.97 -1.45 0.00; Ti -1.97 -1.45 0.00; Ti 0.00 -1.45 1.97; N 0.00 2.75 0.00; Ti 2.14 0.57 2.14; Ti -2.14 0.57 -2.14; Ti 2.14 0.57 -2.14; Ti -2.14 0.57 2.14; Ti 0.00 2.64 2.09; Ti -2.09 2.64 0.00; Ti 2.09 2.64 0.00; Ti 0.00 2.64 -2.09; N 2.11 -1.57 -2.11; N -2.11 -1.57 2.11; N 2.11 -1.57 2.11; N -2.11 -1.57 -2.11"}}}, "notes_on_the_results": {"doubts": ["The fixed cell holds 0.40 eV of strain with the lowest interstitial, and in a larger one its energy would probably be lower by half of that or more."]}, "run_times": ["a perfect crystal, relaxed in r²SCAN in VASP, 3 runs (2 atoms): 111 to 251 s each on 32 vCPUs (AMD EPYC).", "a perfect crystal, relaxed in PBEsol in VASP, 2 runs (2 atoms): 52 to 151 s each on 32 vCPUs (AMD EPYC).", "a perfect crystal, relaxed in RPBE in VASP, 2 runs (2 atoms): 71 to 138 s each on 32 vCPUs (AMD EPYC).", "a perfect crystal, relaxed in r²SCAN+rVV10 in VASP, 2 runs (2 atoms): 106 to 262 s each on 32 vCPUs (AMD EPYC).", "a reference gas, relaxed in r²SCAN in VASP, with its vibrations, 4 runs (2 atoms): 197 to 351 s each on 16 vCPUs (AMD EPYC).", "a reference gas, relaxed in PBEsol in VASP, with its vibrations, 4 runs (2 atoms): 118 to 195 s each on 16 vCPUs (AMD EPYC).", "a reference gas, relaxed in RPBE in VASP, with its vibrations, 4 runs (2 atoms): 90 to 185 s each on 16 vCPUs (AMD EPYC).", "a reference gas, relaxed in r²SCAN+rVV10 in VASP, with its vibrations, 4 runs (2 atoms): 550 to 1,448 s each on 16 vCPUs (AMD EPYC).", "single points in r²SCAN and r²SCAN+rVV10 in VASP, with Bader charges by critic2, and r²SCAN's levels on the fine mesh, 8 runs (127 to 129 atoms): 1,922 to 5,191 s each on 32 vCPUs (AMD EPYC, Intel Xeon).", "a PBEsol single point in VASP, on the coarse mesh, 8 runs (127 to 129 atoms): 877 to 1,415 s each on 16 vCPUs (AMD EPYC, Intel Xeon).", "a RPBE single point in VASP, on the coarse mesh, 8 runs (127 to 129 atoms): 1,130 to 1,518 s each on 16 vCPUs (AMD EPYC, Intel Xeon).", "a search for forms and paths with the learned potential PET-OMat-S 1.0, which only proposes structures (129 atoms): 4,585 s on 8 vCPUs (AMD EPYC).", "a search for forms and paths with the learned potential PET-MAD-S 1.6, which only proposes structures (129 atoms): 3,920 s on 8 vCPUs (AMD EPYC).", "the choice of the next runs, with any further paths from the learned potential PET-OMat-S 1.0, 4 runs: 4 to 10 s each on 4 vCPUs (AMD EPYC, Intel Xeon).", "a r²SCAN single point in VASP, to screen a proposed structure, 35 runs (128 to 129 atoms): 727 to 2,139 s each on 16 vCPUs (AMD EPYC, Intel Xeon).", "a r²SCAN relaxation in VASP, with the guest's force constants, 6 runs (128 to 129 atoms): 1,939 to 5,076 s each on 32 vCPUs (AMD EPYC, Intel Xeon).", "a r²SCAN search for a saddle in VASP, with the guest's force constants and a descent to its ends (129 atoms): 8,231 s on 32 vCPUs (AMD EPYC).", "PBEsol single points in VASP, with and without spin, 4 runs (128 to 129 atoms): 1,882 to 2,914 s each on 16 vCPUs (AMD EPYC, Intel Xeon).", "a search for single sites' forms with the learned potential PET-MAD-S 1.6, which only proposes structures, 2 runs (127 atoms): 473 to 630 s each on 4 vCPUs (AMD EPYC).", "a search for single sites' forms with the learned potential PET-OMat-S 1.0, which only proposes structures, 2 runs (127 atoms): 373 to 538 s each on 4 vCPUs (AMD EPYC).", "a r²SCAN relaxation in VASP, 2 runs (127 atoms): 1,274 to 1,331 s each on 32 vCPUs (AMD EPYC).", "a search for the guest's forms at a vacancy with the learned potential PET-OMat-S 1.0, which only proposes structures, 4 runs (128 atoms): 151 to 275 s each on 8 vCPUs (AMD EPYC).", "a search for the guest's forms at a vacancy with the learned potential PET-MAD-S 1.6, which only proposes structures, 2 runs (128 atoms): 187 s each on 8 vCPUs (AMD EPYC)."]}